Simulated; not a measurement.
{"series": "Pairs of C on a site of O with a defect on a site of Hf in polar Hf0.5Zr0.5O2 with its cations ordered, at the charge +2", "what_changes": "the partner", "about": "These values are gathered from the members' own records, and the series may have further members that aren't given here. A pair of members is compared in the methods that have both. The methods disagree on it if two put it in opposite orders, each by more than any stated margin, and it's otherwise too close to tell if one is within that margin. Signs are counted likewise. A percentage is null where the mean size is within the margin. Agreement between methods doesn't show that they're right.", "quantities": [{"quantity": "the relaxation volume with the Fermi level tied to the conduction band's edge, in Å³", "methods_and_checks": ["Plane-wave PAW DFT, from supercells' stresses, with each method on its own lattice. Against measurements, and as a share of their mean size, HSE06 missed the volumes of 12 dopants in Si, Ge, GaAs and diamond by 20% on average, the pressure shifts of 16 levels in Si, Ge, GaAs and InP by 19%, and the traceless dipoles of 6 defects in Si and diamond by 26%, with every clear sign right. Most of those levels' shifts are largely the band's own. No other host was checked, and so no oxide or nitride."], "members": [{"member": "Mg on a site of Hf", "HSE06": 8.1, "DD-r²SCAN": 8.4, "r²SCAN": 8.5}, {"member": "Si on a site of Hf", "HSE06": 1.7, "DD-r²SCAN": 2.0, "r²SCAN": 2.2}, {"member": "Ti on a site of Hf", "HSE06": 3.5, "DD-r²SCAN": 4.2, "r²SCAN": 4.3}], "agreement": {"margin": 0.7, "all methods": {"on_each_member's_sign": {"agree": 3, "disagree": 0}, "on_each_pair's_order": {"agree": 3, "disagree": 0}}, "DD-r²SCAN against HSE06": {"on_each_member's_sign": {"agree": 3, "disagree": 0}, "on_each_pair's_order": {"agree": 3, "disagree": 0}, "mean_difference": 0.433, "mean_absolute_difference_as_percent_of_the_mean_size": 9.8, "mean_absolute_difference_in_changes_between_members_as_percent_of_their_mean_size": 6.3}, "r²SCAN against HSE06": {"on_each_member's_sign": {"agree": 3, "disagree": 0}, "on_each_pair's_order": {"agree": 3, "disagree": 0}, "mean_difference": 0.567, "mean_absolute_difference_as_percent_of_the_mean_size": 12.8, "mean_absolute_difference_in_changes_between_members_as_percent_of_their_mean_size": 6.2}}}]}